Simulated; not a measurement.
{"formula": "PdPtSb2", "space_group": "P-3m1", "property": "orbital make-up of the electronic states", "method": {"name": "r²SCAN, with Löwdin's projections of the states", "program": "our DFT code", "known_error": "In our tests on 61 crystals, our DFT code and VASP agreed within 0.05 eV on a centre and 1 point on a share nine times in ten, but another choice of orbitals often changes a share by 10 to 60% of itself, and typically moves a centre by 0.1 eV, or by 0.3 for an early metal's d and 0.7 for a metal's p."}, "notes": ["Our DFT code projects the states on free atoms' orbitals, made orthogonal by Löwdin's method, and our own script averages over energy, so counts and shares are approximate.", "A shell's centre is the mean energy of the middle 80% of its filled states, over all its element's atoms, and its marks are the means around their 10% and 90% points. Its count includes its share of the bonds, so a formally empty shell has one too.", "Energies are from the Fermi level, and states are counted down to −12 eV, or −17 for Sb 5s and Sb 5p. A shell may have gaps between its marks, so its centre is a mean and needn't be a level. Weight in a distant band can pull a mark far out, and the centre too.", "Densities of states are of both spins, and are converged to about 5%, except beside narrow peaks and in dips. Those at the Fermi level are averaged over about 0.1 eV, so beside a steep edge they take in its tail.", "The rest of the states lies in shells that aren't named, such as most elements' outer s, or in no orbital, as between the atoms. Most metals' empty p shells aren't projected on, so their neighbours' counts and shares take in part of that weight.", "These states are calculated without spin–orbit coupling, which would split Pt 5d and Sb 5p."], "structure": {"cell": {"a": 4.127, "c": 5.638}, "sites": [["Pd", "1a", 0, 0, 0], ["Pt", "1b", 0, 0, 0.5], ["Sb", "2d", "1/3", "2/3", 0.2585]], "relaxed_in": "r²SCAN", "starting_structure": "a guess, made by putting other elements into another crystal's structure, and relaxing or resizing it with learned potentials"}, "values": {"filled_shells": {"Pd 4d": {"electrons_per_atom": 9.3, "centre_eV": -3.48, "lower_mark_eV": -5.4, "upper_mark_eV": -1.8}, "Pt 5d": {"electrons_per_atom": 9.0, "centre_eV": -3.97, "lower_mark_eV": -5.9, "upper_mark_eV": -1.9}, "Sb 5s": {"electrons_per_atom": 1.7, "centre_eV": -9.77, "lower_mark_eV": -11.5, "upper_mark_eV": -3.0}, "Sb 5p": {"electrons_per_atom": 3.2, "centre_eV": -3.95, "lower_mark_eV": -6.5, "upper_mark_eV": -0.7}}, "states_at_the_fermi_level_per_eV_per_atom": 0.47, "mean_states_per_eV_per_atom_in_ranges_from_the_fermi_level": {"−1.5 to 0 eV": 0.48, "−0.3 to 0 eV": 0.49, "0 to 0.3 eV": 0.46, "0 to 1.5 eV": 0.4}, "shares_at_the_fermi_level_percent": {"Sb 5p": 48, "Pd 4d": 19, "Pt 5d": 17, "Sb 5s": 10, "the rest": 6}, "states_at_the_fermi_level_per_eV_per_atom_of_its_element": {"Pd 4d": 0.36, "Pt 5d": 0.31, "Sb 5s": 0.091, "Sb 5p": 0.45}}, "ground_state": {"method": "r²SCAN", "program": "our DFT code", "energy_above_hull_meV_per_atom": 39, "magnetic_order": "none"}, "notes_on_the_results": {"notes": ["Within 1.5 eV of the Fermi level the density of states, per eV and atom and averaged over about 0.1 eV, is highest (0.53) at −0.85 eV. Within 1.5 eV of the Fermi level it is lowest (0.29) at +1.00 eV."]}, "run_times": {"this_property": ["Our DFT code, r²SCAN single point with density of states (4 atoms, 700 k-points, 3,888-point k-mesh for the density of states): 28 s on 4 vCPUs (AMD EPYC)."]}}